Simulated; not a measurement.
{"formula": "Ba2PdGa10", "space_group": "I4/mmm", "property": "Bader charges", "method": {"name": "r²SCAN, with Bader's analysis of the density", "program": "our DFT code", "known_error": "In our tests on over 100 crystals, our DFT code's and VASP's mean charges of an element differed by 0.01 e in the median, and by about 0.3 e at most, in perchlorates, where our DFT code's match a calculation with all the electrons."}, "notes": ["Sites are numbered by element in the order of the structure's list, and are given only where an element's atoms differ by 0.05 e or more.", "A Bader charge is not an oxidation state: in a salt it's usually smaller, and in an alloy it also counts how the atoms share the space.", "Our own script averages the atoms' charges, and gives any maximum of the density on a bond between two like atoms of a non-metal or metalloid to those atoms.", "Electrons between the atoms, as in an electride, count as an atom's unless the density has a maximum there."], "values": {"mean_charges_e": {"Ba": 1.19, "Pd": -0.89, "Ga": -0.15}, "charges_of_unlike_sites_e": {"Ga1": -0.2, "Ga2": -0.38, "Ga3": -0.39, "Ga4": 0.11}, "mean_basin_volumes_Å3": {"Ba": 25.7, "Pd": 20.7, "Ga": 20.1}}, "structure": {"cell": {"a": 4.496, "c": 27.009}, "sites": [["Ba", "4e", 0, 0, 0.1474], ["Pd", "2a", 0, 0, 0], ["Ga", "4d", 0, 0.5, 0.25], ["Ga", "4e", 0, 0, 0.3024], ["Ga", "4e", 0, 0, 0.3987], ["Ga", "8g", 0, 0.5, 0.0491]], "relaxed_in": "r²SCAN", "starting_structure": "a guess, made by putting other elements into another crystal's structure, and relaxing or resizing it with learned potentials"}, "ground_state": {"method": "r²SCAN", "program": "our DFT code", "energy_above_hull_meV_per_atom": 2, "magnetic_order": "none"}, "run_times": {"this_property": ["Our DFT code, r²SCAN single point with Bader charges (13 atoms, 324 k-points): 38 s on 4 vCPUs (AMD EPYC)."]}}